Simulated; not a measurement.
{"formula": "Ba3Sc4O9", "space_group": "R-3", "property": "band gap", "method": {"name": "HSE06, without phonons or spin–orbit coupling, but for the values that name the coupling", "program": "dft"}, "notes": ["Coordinates of k are in the reciprocal axes of the conventional cell."], "structure": {"cell": {"a": 5.791, "c": 23.806}, "sites": [["Ba", "3a", 0, 0, 0], ["Ba", "6c", 0, 0, 0.4213], ["Sc", "6c", 0, 0, 0.1577], ["Sc", "6c", 0, 0, 0.2821], ["O", "9e", 0.5, 0, 0], ["O", "18f", 0.011, 0.4824, 0.4438]], "relaxed_in": "r²SCAN", "starting_structure": "a guess, made by putting other elements into another crystal's structure, and relaxing or resizing it with learned potentials"}, "values": {"band_gap_eV": 5.09, "gap_type": "indirect", "valence_top_at": "zone-boundary point k = (0, 0, 1.5)", "conduction_bottom_at": "zone-boundary point k = (0.5, 0, 0.5)", "least_direct_gap_eV": 5.33, "least_direct_gap_at": "Γ", "band_gap_with_spin_orbit_eV": 5.09}, "ground_state": {"method": "r²SCAN", "program": "dft", "energy_above_hull_meV_per_atom": 0, "band_gap_eV": 4.1, "magnetic_order": "none"}, "notes_on_the_results": {"notes": ["Spin–orbit coupling doesn't change the gap in r²SCAN on this structure, and so is taken not to change HSE06's."], "on_the_method": {"known_error": "In our tests on crystals other than halides to which it gave 4 to 6 eV, HSE06 missed 14 measured band gaps by 0.4 eV on average, nearly always too narrow, and 28 edges of absorption by as much, either way."}}, "run_times": {"this_property": ["HSE06 single point with band energies (16 atoms, 25 k-points, bands at 5 k-points): 15 s on 16 vCPUs (AMD EPYC).", "r²SCAN+SOC single point with band energies (16 atoms, 49 k-points, with a search for the band edges over many further k-points): 20 s on 16 vCPUs (AMD EPYC).", "Together these used 9.3 vCPU-minutes.", "Of these, the runs added for a study of the band edges with spin–orbit coupling (methods run: r²SCAN+SOC) used 5.3 vCPU-minutes.", "A calculation may also rest on runs that weren't added for it."]}}